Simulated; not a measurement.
{"reaction": "Co(acac)3 + SiH4 → Co(SiH3)(acac)2 + Hacac", "what": "Silylation in the gas: the SiH3 of SiH4 takes the place of acac on Co, and that leaves with its H.", "abbreviations": {"Hacac": "acetylacetone (enol), C5H8O2", "acac": "acetylacetonate, C5H7O2"}, "about": "One reaction of two uncharged molecules in the gas. The first is a precursor for atomic layer or chemical vapour deposition, a fragment of one or the product of its earlier exchanges, and the other a co-reactant, etchant, by-product or radical that it may meet. Such reactions run where doses overlap, and are only analogues of those on a surface. The reaction was listed by rule, so the same pair may react faster in another way, and its molecules may never have been made. Each is taken as a monomer, though some, such as BH3 and many of Al's, dimerise. Formulas show which atoms are joined, and no multiple bonds.", "method": {"program": "PySCF 2.15.1, in Gaussian basis sets with density fitting. Elements beyond Kr have scalar-relativistic core potentials, and lighter ones no relativity.", "search": "The learned potential OrbMol-v2 searched each molecule's shapes, conformers and spins. It sought the path from random guesses with the bonds half made, and by drawing the free molecules together, and followed each saddle down on both sides. Isomers of one complex are taken to interconvert freely.", "structures": "The lowest few forms of each molecule and the lowest path's saddles were relaxed in ωB97X-D3(BJ), in def2-TZVP with def2-SVP on C and H. So were that path's intermediates, and the reactants' complex and the deepest one where the potential binds them by over 34 kJ/mol, in one whole spin. That functional also gave the harmonic vibrations (by finite differences), the dipoles, the Mayer bond orders and the Hirshfeld charges, whose free atoms are spherical, spin-restricted Hartree–Fock ones.", "energies": "Single points on those structures in def2-TZVPD, with no counterpoise correction. ωB97M-V is the main method, and each molecule has the spin that is lowest in it. Open shells are unrestricted, and so is a singlet saddle, pair's complex or molecule with a partly filled d shell, where ωB97X-D3(BJ) finds that lower. Those states were tested for stability only in that functional, from which the others start. The d⁰ molecules of Cr, Ru and Os were tested too, unless a doubt says otherwise, but are taken as open shells only where all four functionals prefer that by 8 kJ/mol or more, since exact exchange favours it. Other singlet molecules are restricted and untested. r²SCAN has no exact exchange, and usually puts barriers too low. Spin–orbit coupling is left out, but for the levels of free O, OH and halogen atoms, which are from separate first-order PBE0 runs in our DFT code.", "thermal_terms": "Ideal gases at 1 bar, of rigid rotors with unscaled harmonic vibrations, each in one conformer. The entropy of modes under about 100 cm⁻¹ is damped by Grimme's formula. All the methods share these terms.", "rates": "Transition-state theory from the free reactants over each saddle, with Eckart's tunnelling. That is in series with their meeting, as hard spheres 5 Å across, and with the products' parting, by detailed balance with such a meeting (or for a single product, with its falling apart at kT/h). They're forward rates, in the limit of high pressure, with any complex in a steady state. An error of 10 kJ/mol changes one eightfold at 300 °C. The shared entropies' error can be tenfold too, and isn't in the spread."}, "known_errors": ["Against measurements on small molecules, ωB97M-V missed three of our five marks. Its reaction enthalpies are off by 7 kJ/mol on average (8%) in 27 cases with no transition metal, which passed, and by 20 (24%) in 14 with one, which missed. Its 16 rates of abstraction are off threefold on average, which passed. Its 12 other rates are off twentyfold, and their changes between like cases by 106%, which missed. The worst are its only two of transition metals: Ti(NMe2)4 with NH3 is ten million times too slow, for no known reason, and Fe(CO)4 with H2, which changes spin, 20,000 times too fast. Its 20 activation energies are off by 7 kJ/mol (42%), which missed. In that order CCSD(T), which lacks that Ti case, is off by 6%, 16%, elevenfold, eightfold and 21%. Four more cases have no calculated rate. Nearly all the rates are of silanes and germanes, and none is of Mo, W, Ru, Rh or Ir, nor of an exchange between centres, a silylation, an addition to an oxo or a transfer of O.", "In 47 random cases with a rate, most of them small, a separate search from other random starts gave one over ten times higher in 1 (2%), by 300,000 times, and over ten times lower in 2.", "DFT refines only the potential's lowest saddle for a stage, unless that fails. "], "molecules": {"Co(acac)3": {"spin": "singlet", "reacting_bonds": ["Co–O 1.88 Å, order 0.67; summed over that group's 2 donor atoms, 1.35"], "charges_e": ["Co +0.32"], "dipole_D": 0.02, "symmetry_number": 6}, "SiH4": {"spin": "singlet", "reacting_bonds": ["H–Si 1.48 Å, order 0.96"], "dipole_D": 0.0, "symmetry_number": 12}, "Co(SiH3)(acac)2": {"spin": "singlet", "reacting_bonds": ["Co–Si 2.19 Å, order 0.96"], "charges_e": ["Co +0.17"], "dipole_D": 0.42, "symmetry_number": 2}, "Hacac": {"spin": "singlet", "reacting_bonds": ["H–O 1.01 Å, order 0.86"], "dipole_D": 3.23, "symmetry_number": 1}}, "reaction_enthalpy_at_298_K_kJ_mol": {"ωB97M-V": 51.6, "PW6B95-D3(BJ)": 42.7, "PBE0-D3(BJ)": 36.5, "r²SCAN-D4": 68.0, "range": "31.5 kJ/mol, 63% of their mean size", "signs": "agree"}, "of_which_zero_point_kJ_mol": 7.3, "reaction_entropy_at_298_K_J_mol_K": 64.3, "ωB97M-V_reaction_free_energy_at_1_bar_kJ_mol": {"100 °C": 27.0, "200 °C": 19.8, "300 °C": 12.4, "400 °C": 5.0}, "paths": [{"whole_spin": "singlet", "tries": 160, "path": "The lowest found. A lower one may exist.", "stages": [{"saddle_between": "the reactants' complex and the products' complex, by descents on the potential, whose saddle is like this one", "imaginary_mode_cm-1": "1179i", "enthalpy_over_the_free_reactants_at_298_K_kJ_mol": {"ωB97M-V": 179.9, "PW6B95-D3(BJ)": 170.8, "PBE0-D3(BJ)": 161.1, "r²SCAN-D4": 158.4, "range": "21.5 kJ/mol, 13% of their mean size", "signs": "agree"}, "of_which_zero_point_kJ_mol": 0.8, "entropy_at_298_K_J_mol_K": -140.1, "parting": ["Co–O 1.90 Å, order 0.62; summed over that group's 2 donor atoms, 0.68", "H–Si 1.73 Å, order 0.25"], "forming": ["Co–Si 2.45 Å, order 0.69", "H–O 1.40 Å, order 0.27"], "other_bonds_between_the_two": ["Co–H 1.72 Å, order 0.26"], "charge_on_the_first_reactants_atoms_e": -0.04, "structure_Å": "Co 0.00 0.00 0.00; C -1.08 -4.01 0.68; H -1.02 -4.65 1.56; H -0.48 -4.44 -0.14; H -2.12 -3.95 0.32; C -0.58 -2.61 0.95; O -0.73 -1.79 -0.01; C 0.00 -2.31 2.19; H 0.07 -3.10 2.93; C 0.45 -1.03 2.55; C 0.99 -0.79 3.94; H 2.02 -0.42 3.86; H 0.97 -1.70 4.56; H 0.39 0.00 4.42; O 0.46 0.00 1.82; C 2.85 -1.57 -2.33; H 3.69 -1.31 -2.99; H 1.94 -1.73 -2.93; H 3.07 -2.51 -1.80; C 2.55 -0.50 -1.30; O 1.65 -0.82 -0.45; C 3.29 0.70 -1.32; H 4.04 0.80 -2.10; C 3.26 1.67 -0.30; C 4.30 2.76 -0.29; H 4.78 2.80 0.70; H 5.07 2.63 -1.07; H 3.79 3.73 -0.44; O 2.42 1.69 0.64; C -4.03 0.80 0.52; H -4.90 0.65 -0.13; H -4.12 0.15 1.40; H -4.01 1.84 0.87; C -2.73 0.50 -0.19; O -1.70 0.61 0.55; C -2.73 0.18 -1.55; H -3.69 0.12 -2.06; C -1.56 0.01 -2.31; C -1.66 -0.20 -3.80; H -1.11 0.60 -4.31; H -1.17 -1.15 -4.06; H -2.70 -0.22 -4.16; O -0.38 0.04 -1.86; Si 0.05 2.41 -0.44; H -0.03 3.25 0.77; H -1.24 2.49 -1.16; H 1.16 1.25 0.21; H 1.07 2.94 -1.38"}], "lowest_complexes_found": [{"what": "the products' complex", "enthalpy_over_the_free_reactants_at_298_K_kJ_mol": {"ωB97M-V": 21.8, "PW6B95-D3(BJ)": 15.1, "PBE0-D3(BJ)": 8.2, "r²SCAN-D4": 42.9, "range": "34.7 kJ/mol, 158% of their mean size", "signs": "agree"}, "entropy_at_298_K_J_mol_K": -114.2, "parting": ["Co–O 4.96 Å, order 0.00", "H–Si 4.10 Å, order 0.00"], "forming": ["Co–Si 2.20 Å, order 0.96", "H–O 1.01 Å, order 0.85"], "other_bonds_between_the_two": ["O–H 1.60 Å, order 0.17"], "charge_on_the_first_reactants_atoms_e": -0.13}]}], "rates": {"°C": [100, 200, 300, 400], "log10_rate_constant_cm3_per_molecule_and_s": {"ωB97M-V": [-38.5, -33.1, -29.6, -27.0], "PW6B95-D3(BJ)": [-37.2, -32.1, -28.7, -26.3], "PBE0-D3(BJ)": [-35.8, -31.1, -27.9, -25.6], "r²SCAN-D4": [-35.5, -30.8, -27.6, -25.4], "range": [3.0, 2.3, 2.0, 1.6]}, "ωB97M-V_log10_chance_per_collision": [-29.1, -23.8, -20.3, -17.8], "ωB97M-V_limited_at_300_°C_by": "a saddle", "ωB97M-V_tunnelling_factor_at_the_highest_saddle": [2.8, 1.8, 1.5, 1.3]}, "doubts": ["Some of these results are doubtful; see the notes after them."], "notes_on_the_results": {"doubts": ["On the potential the singlet saddle's descent towards the reactants stops in a strained form, about 135 kJ/mol over them. The way between the two wasn't sought, so the barrier may be higher."]}, "run_times": ["search over shapes, conformers and spins, with the learned potential OrbMol-v2, 2 runs (33 to 43 atoms): 244 to 404 s each on 16 vCPUs (AMD EPYC).", "ωB97X-D3(BJ) relaxations and vibrations, and single points in four functionals, in PySCF, 2 runs (33 to 43 atoms): 14,807 to 32,077 s each on 32 vCPUs (Intel Xeon).", "search over shapes, conformers and spins, with the learned potential OrbMol-v2, 2 runs (5 to 15 atoms): 13 to 67 s each on 4 vCPUs (AMD EPYC, Intel Xeon).", "ωB97X-D3(BJ) relaxations and vibrations, and single points in four functionals, in PySCF (5 atoms): 24 s on 4 vCPUs (AMD EPYC).", "ωB97X-D3(BJ) relaxations and vibrations, and single points in four functionals, in PySCF (15 atoms): 399 s on 8 vCPUs (AMD EPYC).", "search for a reaction's path, with the learned potential OrbMol-v2 (48 atoms): 4,877 s on 16 vCPUs (AMD EPYC).", "ωB97X-D3(BJ) saddle search and vibrations, and single points in four functionals, in PySCF (48 atoms): 34,734 s on 32 vCPUs (AMD EPYC).", "ωB97X-D3(BJ) relaxation of a complex, its vibrations, and single points in four functionals, in PySCF (48 atoms): 57,489 s on 32 vCPUs (Intel Xeon).", "search for a reaction's path, with the learned potential OrbMol-v2 (48 atoms): 1,649 s on 32 vCPUs (Intel Xeon)."]}